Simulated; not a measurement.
{"material": "P4/mmm FePt(100) on Fm-3m CeO₂(110)", "family": "metals on semiconductors and insulators", "design": {"substrate": "CeO2", "film": "FePt", "fit": 1}, "method": "Our DFT code. r²SCAN+rVV10 with PAW at 480 eV and a dipole correction, on two stoichiometric slabs that meet at one interface, in vacuum. A metal's slab is about 12 Å thick, and another's about 18 to 22 Å, or less in the densest crystals. The learned potential PET-MAD, with D3, thins the strained film, relaxes each slab's far face, and searches the placings of a few stored endings. It moves a magnetic metal, and some other magnets, only as a whole, and those thin as a usual metal does. For up to three pairs of endings, DFT then relaxes up to 6 Å on each side of the interface, with the rest of the film rigid, and the same atoms of each slab alone. The values are those of the pair with the highest work of separation less the cost of its two cuts, which is the potential's less what the bare slabs gain in DFT. Band edges are the unstrained bulk crystals' in HSE06, plus spin–orbit shifts from r²SCAN in VASP where an element is as heavy as Cu (in a magnet, only with Se, Br, Te or I). They are lined up by the atoms' potentials in each slab's middle, and followed to the interface along any field there. Where a metal's carriers enter r²SCAN's own bands, they are read just behind the relaxed atoms. The crystals were relaxed once beforehand in VASP's r²SCAN+rVV10, and PET-MAD ranked their faces.", "check_against_measurements": {"summary": "The barriers were compared with published measurements on 249 pairs, whatever face was measured and with a pair's two barriers related by its measured gap, and were 0.45 eV off for electrons and 0.53 for holes (root mean square), with the largest misses on wide gaps. Their differences between two substrates under one metal beat predicting none, though for electrons only narrowly without the gaps of over 5 eV, but those between two metals on one substrate didn't: they were 0.44 eV off against 0.38, though 70% of those measured at 0.2 eV or more had the right sign. The works were compared with those of 62 pairs, mostly from liquid drops on ceramics or glass and then raised by 28% (the median by which the solid metals' calculated surface energies exceed their liquids' measured surface tensions), and were 0.76 J/m² too high on average, most of all on nitrides, SiC and diamond, and their differences were worse than predicting none (1.04 against 0.54 J/m²). The dipole is unchecked. Where two metals' barriers were calculated to differ by 0.65 eV or more, the measured difference was typically a third of that, so a ranking of metals is the calculation's, and may not hold in real contacts. The 25 electron barriers that were calculated at 0.6 eV or less, with 1.5 eV or more for holes, were 0.5 eV too low on average. About a fifth of the library was added after this comparison: most of its magnets, ordered alloys and semimetals, every crystal of over 24 atoms, and those with Pr, Nd or a noble gas. Eleven electron barriers with those metals, seven of them Cr's, were then 0.77 eV off, or 0.43 without Cr on BN, which was 2.2 eV too low. Three more were stopped unfinished.", "properties": {"electron barrier": {"bar": "missed, with an error in a change of substrate of 0.63 eV, against a bar of 0.40 and 1.31 for predicting no change", "least_change_taken_as_resolved": "0.65 eV"}, "hole barrier": {"bar": "missed, with an error in a change of substrate of 0.80 eV, against a bar of 0.40 and 1.71 for predicting no change", "least_change_taken_as_resolved": "0.8 eV"}}, "failed": {"a barrier's change between two metals on one substrate": "an error of 0.44 eV, against a bar of 0.40 and 0.38 for predicting no change", "work of separation": "an error in a change of 1.04 J/m², against a bar of 0.45 and 0.54 for predicting no change"}}, "known_limit": "Against measurements of liquid metals on crystals with a gap, this method's works of separation did worse than predicting no change. They are those of ideal, clean faces, and can be many times the measured ones, above all on diamond, SiC and nitrides.", "no_result": "The electrons did not reach self-consistency.", "run_times": ["structure search with the learned potential PET-MAD and D3 (50 atoms): 125 s on 16 vCPUs (AMD EPYC).", "r²SCAN+rVV10 potentials and edges of a bulk crystal in our DFT code (3 atoms): 14 s on 16 vCPUs (AMD EPYC).", "HSE06 band edges of a bulk crystal in our DFT code (3 atoms): 74 s on 16 vCPUs (AMD EPYC).", "r²SCAN+rVV10 relaxation of a slab in our DFT code, 4 runs (30 to 50 atoms): 128 to 20,852 s each on 16 vCPUs (AMD EPYC).", "r²SCAN+rVV10 relaxation of a slab in our DFT code (20 atoms): 108 s on 16 vCPUs (AMD EPYC).", "r²SCAN+rVV10 single point of a slab in our DFT code (20 atoms): 48 s on 16 vCPUs (AMD EPYC).", "r²SCAN+rVV10 single point of a slab in our DFT code (30 atoms): 91 s on 16 vCPUs (AMD EPYC)."]}